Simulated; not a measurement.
{"formula": "Y2GeSe", "space_group": "I4_1/amd", "property": "orbital make-up of the electronic states", "method": {"name": "r²SCAN+rVV10, with Löwdin's projections of the states", "program": "our DFT code", "known_error": "In our tests on 61 crystals, our DFT code and VASP agreed within 0.05 eV on a centre and 1 point on a share nine times in ten, but another choice of orbitals often changes a share by 10 to 60% of itself, and typically moves a centre by 0.1 eV, or by 0.3 for an early metal's d and 0.7 for a metal's p."}, "notes": ["Our DFT code projects the states on free atoms' orbitals, made orthogonal by Löwdin's method, and our own script averages over energy, so counts and shares are approximate.", "A shell's centre is the mean energy of the middle 80% of its filled states, over all its element's atoms, and its marks are the means around their 10% and 90% points. Its count includes its share of the bonds, so a formally empty shell has one too.", "Energies are from the Fermi level, and states are counted down to −17 eV. A shell may have gaps between its marks, so its centre is a mean and needn't be a level. Weight in a distant band can pull a mark far out, and the centre too.", "Densities of states are of both spins, and are converged to about 5%, except beside narrow peaks and in dips. Those at the Fermi level are averaged over about 0.1 eV, so beside a steep edge they take in its tail.", "The rest of the states lies in shells that aren't named, such as most elements' outer s, or in no orbital, as between the atoms. Most metals' empty p shells aren't projected on, so their neighbours' counts and shares take in part of that weight.", "The d shell of Y is wide enough to take in part of the neighbours' states, so its weight in the filled states and at the Fermi level can be too high.", "These states are calculated without spin–orbit coupling, which would split Se 4p."], "caution": "The crystal's structure or ground state is in some doubt; see the notes after the results.", "structure": {"origin_choice": 2, "cell": {"a": 5.804, "c": 11.69}, "sites": [["Y", "8e", 0, 0.25, 0.1201], ["Ge", "4a", 0, 0.75, 0.125], ["Se", "4b", 0, 0.25, 0.375]], "relaxed_in": "r²SCAN+rVV10", "starting_structure": "a guess, made by putting other elements into another crystal's structure, and relaxing or resizing it with learned potentials"}, "values": {"filled_shells": {"Y 4d": {"electrons_per_atom": 2.0, "centre_eV": null, "lower_mark_eV": null, "upper_mark_eV": -0.6}, "Ge 4s": {"electrons_per_atom": 1.4, "centre_eV": -7.84, "lower_mark_eV": -8.3, "upper_mark_eV": -6.7}, "Ge 4p": {"electrons_per_atom": 3.3, "centre_eV": -1.37, "lower_mark_eV": -2.8, "upper_mark_eV": -0.6}, "Se 4p": {"electrons_per_atom": 4.6, "centre_eV": -4.13, "lower_mark_eV": -4.9, "upper_mark_eV": -3.0}}, "states_at_the_fermi_level_per_eV_per_atom": 0.12, "mean_states_per_eV_per_atom_in_ranges_from_the_fermi_level": {"−1.5 to 0 eV": 0.61, "−0.3 to 0 eV": 0.14, "0 to 0.3 eV": 0.11, "0 to 1.5 eV": 0.23}, "shares_at_the_fermi_level_percent": {"Y 4d": 54, "Ge 4p": 35, "Se 4p": 7, "the rest": 3}, "states_at_the_fermi_level_per_eV_per_atom_of_its_element": {"Y 4d": 0.13, "Ge 4s": 0.001, "Ge 4p": 0.17, "Se 4p": 0.036}}, "ground_state": {"method": "r²SCAN+rVV10", "program": "our DFT code", "energy_above_hull_meV_per_atom": 0, "magnetic_order": "none"}, "notes_on_the_results": {"notes": ["Part of Y 4d lies far down, among the s bands, which pull its lower mark down to −8.2 eV, and can pull its centre too, which comes out at −2.65 eV, so neither is given as a value.", "Within 1.5 eV of the Fermi level the density of states, per eV and atom and averaged over about 0.1 eV, is highest (0.93) at −1.10 eV. It stays above half of that from −2.23 to −0.48 eV, which reaches beyond those 1.5 eV. Within 1.5 eV of the Fermi level it is lowest (0.11) at +0.15 eV.", "The remaining notes are on the crystal's structure and ground state.", "Learned potentials relaxed some other structures of this formula and put them higher, and DFT didn't calculate them, so one may still be lower."]}, "run_times": {"this_property": ["Our DFT code, r²SCAN+rVV10 single point with density of states (8 atoms, 7×7×7 k-mesh, 13×13×13 k-mesh for the density of states): 23 s on 16 vCPUs (AMD EPYC)."]}}